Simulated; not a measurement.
{"property": "segregation of a dopant, solute or vacancy to a planar fault", "host": "Au", "host_structure": "fcc", "fault": "top of the slip by 1/6[1 1 -2] on (1 1 1)", "guest": "Ta on a site of Au", "series": ["Guests on sites of Au at the top of the slip by 1/6[1 1 -2] on (1 1 1) in fcc Au"], "definition": "A segregation energy is that of the cell with the guest at a site, less that with it at the reference, 10.8 Å from the fault's middle. A negative one means that the fault binds the guest. The crystal has slipped by 0.55 of the vector, where its energy is highest, so a negative one lowers the barrier to slip.", "method": "r²SCAN, with plane waves and PAW, in a fixed periodic cell of 108 sites, in which the faults lie 22 Å apart and the guest 10.1 Å from its images. The learned potential PET-MAD, which knows no charge, relaxed 15 starts, with the guest or its neighbours pushed off each site. r²SCAN relaxed every atom, from each ideal site, keeping each start's symmetry, with each atomic plane's centre held sideways. The plane waves faded out smoothly about a cutoff of 420 eV, with Gaussian smearing of 0.2 eV, and energies are taken to zero width. It was relaxed on 4×4×1 k-points, and its energy is on 6×6×2. The DFT code's search for lower electronic states ran on each final structure, on the coarser mesh, and included magnetic ones. PBEsol and RPBE repeated the main sites as single points on r²SCAN's structures, at 330 and 330 eV. The structures were scaled by 0.990 for PBEsol and 1.018 for RPBE, which brings the pure host to that functional's own volume. There is no spin–orbit coupling, and no vibration or temperature. Neighbours are listed out to 3.56 Å, or to 1.22 times the nearest one's distance if that is more.", "known_errors": "These segregation energies haven't been checked against measurements. Wider or longer cells, or denser k-meshes, moved the energies of ten substitutional solutes in nonmagnetic elemental metals by 0.005 eV (5%) on average, and at most by 0.02. Larger cells weren't tried in compounds. A search with three times the starts and no symmetry changed one of 13 cases drawn at random, none of them an interstitial, by over 0.01 eV. That was Ni in TiN, by 0.06, which can leave its site in several directions. A metal's expansion is an estimate, corrected by the finer mesh's stress and a guessed stiffness, and can differ by 0.05 Å from its relaxed structure's.", "segregation_energy_on_the_site_nearest_the_fault's_middle_eV": {"r2SCAN": 0.123, "PBEsol": 0.125, "RPBE": 0.114}, "agreement": "The methods agree on the sign. They span 0.011, or 9% of their mean size.", "lowest_site_near_the_fault": {"height_ang": -6.0, "segregation_energy_eV": {"r2SCAN": 0.011, "PBEsol": 0.007, "RPBE": 0.008}}, "sites": [{"height_ang": -1.23, "segregation_energy_eV": {"r2SCAN": 0.123, "PBEsol": 0.125, "RPBE": 0.114}, "r2SCAN": {"without_the_guest": {"neighbours_ang": "2 Au at 2.857, 6 Au at 2.916, 3 Au at 2.924, 1 Au at 3.462", "bader_charge_e": 0.0}, "neighbours_ang": "2 Au at 2.800, 2 Au at 2.852, 3 Au at 2.865, 2 Au at 2.875, 2 Au at 2.884, 1 Au at 3.478", "move_off_the_site_ang": 0.01, "bader_charge_e": 1.72, "segregation_on_the_coarser_mesh_eV": 0.093}}, {"height_ang": -3.62, "segregation_energy_eV": {"r2SCAN": 0.021, "PBEsol": 0.017, "RPBE": 0.017}, "r2SCAN": {"without_the_guest": {"neighbours_ang": "9 Au at 2.916, 3 Au at 2.924", "bader_charge_e": 0.0}, "neighbours_ang": "4 Au at 2.869, 8 Au at 2.872", "move_off_the_site_ang": 0.01, "bader_charge_e": 1.72, "segregation_on_the_coarser_mesh_eV": 0.007}}, {"height_ang": -6.0, "segregation_energy_eV": {"r2SCAN": 0.011, "PBEsol": 0.007, "RPBE": 0.008}, "r2SCAN": {"without_the_guest": {"neighbours_ang": "12 Au at 2.916", "bader_charge_e": 0.0}, "neighbours_ang": "6 Au at 2.868, 6 Au at 2.872", "move_off_the_site_ang": 0.0, "bader_charge_e": 1.72, "segregation_on_the_coarser_mesh_eV": 0.011}}, {"height_ang": -8.38, "segregation_energy_eV": {"r2SCAN": 0.003}, "r2SCAN": {"without_the_guest": {"neighbours_ang": "12 Au at 2.916", "bader_charge_e": 0.0}, "neighbours_ang": "6 Au at 2.868, 6 Au at 2.871", "move_off_the_site_ang": 0.0, "bader_charge_e": 1.72, "segregation_on_the_coarser_mesh_eV": 0.002}}, {"height_ang": -10.76, "role": "the reference", "stands_at_eV": 0.0, "r2SCAN": {"without_the_guest": {"neighbours_ang": "12 Au at 2.917", "bader_charge_e": 0.0}, "neighbours_ang": "6 Au at 2.868, 6 Au at 2.871", "move_off_the_site_ang": 0.0, "bader_charge_e": 1.72}}], "change_in_the_fault's_energy_for_each_percent_of_those_sites_mJ_per_m2": {"about": "It's an estimate for dilute guests spread at random, with no segregation. One part sums the energies on the 6 atomic planes of Au nearest the fault, and is uncertain by about 0.7, from the reference alone. The other is from the fault's own stress, as each per cent changes the lattice by +0.002%, taken as alike along all axes.", "r2SCAN": 6.8, "its_parts": {"from_the_sites": 6.7, "from_the_lattice": 0.0}}, "relaxation_volume_at_the_reference_from_the_cell's_pressure_r2SCAN_ang3": 0.1, "clean_fault_r2SCAN": {"energy_mJ_per_m2": 76.1, "expansion_along_the_normal_ang": 0.09, "volume_for_each_site_ang3": 17.62}, "perfect_crystal_r2SCAN": {"space_group": "Fm-3m (225)", "unstrained_cell_to_which_the_indices_refer": {"a_ang": 4.124, "b_ang": 4.124, "c_ang": 4.124, "alpha": 90.0, "beta": 90.0, "gamma": 90.0}, "bulk_modulus_at_fixed_shape_and_sites_GPa": 154}, "structures_r2SCAN": {"about": "The atoms are those nearest the guest, in Å from it, with z along the fault's normal.", "cell_ang": [[8.749, -5.051, 0.0], [0.0, 10.103, 0.0], [0.802, 0.463, 21.524]], "at_a_height_of_-1.23_ang": ["Ta 0.000 0.000 0.000", "Au 0.777 -1.209 2.403", "Au -0.658 1.277 2.403", "Au 1.421 2.473 0.015", "Au 2.852 -0.006 0.015", "Au -1.421 -2.487 0.010", "Au -2.864 0.013 0.010", "Au -1.435 -0.829 -2.338", "Au 1.432 -0.831 -2.350", "Au -0.004 1.656 -2.350", "Au 1.432 -2.503 -0.007", "Au -1.452 2.492 -0.007", "Au -2.123 -1.226 2.467", "Au 2.263 1.307 2.473", "Au 2.943 1.699 -2.411", "Au -0.007 -3.409 -2.409", "Au -2.956 1.698 -2.409", "Au -0.662 -3.762 2.466", "Au -3.589 1.307 2.466", "Au 3.721 -1.229 2.471", "Au 0.796 3.837 2.471", "Au -0.657 -0.380 4.845", "Au 2.255 -3.748 2.448", "Au -2.119 3.827 2.448", "Au -0.009 5.039 0.005", "Au 4.360 -2.527 0.005", "Au 4.369 2.522 0.005", "Au 2.899 -3.373 -2.387", "Au -1.471 4.197 -2.387", "Au 1.452 0.838 -4.763"], "at_the_reference": ["Ta 0.000 0.000 0.000", "Au 1.433 0.827 2.340", "Au -1.433 -0.827 -2.340", "Au -0.001 -1.659 2.341", "Au 1.437 -0.828 -2.341", "Au -1.437 0.828 2.341", "Au 0.001 1.659 -2.341", "Au 1.435 -2.486 0.000", "Au -1.435 2.486 0.000", "Au 1.437 2.487 -0.001", "Au 2.872 0.001 -0.001", "Au -1.437 -2.487 0.001", "Au -2.872 -0.001 0.001", "Au -0.001 -3.410 -2.408", "Au 2.953 -1.704 2.408", "Au -2.953 1.704 -2.408", "Au 0.001 3.410 2.408", "Au 2.952 1.704 -2.411", "Au -2.952 -1.704 2.411", "Au 2.902 3.365 2.376", "Au -4.365 -0.830 -2.376", "Au 4.365 0.830 2.376", "Au -2.902 -3.365 -2.376", "Au 1.457 -0.842 4.752", "Au 0.001 -1.683 -4.752", "Au 1.465 -4.196 2.378", "Au 2.901 -3.367 -2.378", "Au -2.901 3.367 2.378", "Au -1.465 4.196 -2.378", "Au -0.001 1.683 4.752"]}, "run_times": ["r²SCAN relaxation of the perfect crystal, in the DFT code (1 atoms): 12 s on 8 vCPUs (AMD EPYC).", "r²SCAN single points of the perfect crystal, in the DFT code (9 atoms): 137 s on 8 vCPUs (AMD EPYC).", "r²SCAN relaxations and single points along a slip, in the DFT code, 2 runs (9 atoms): 99 to 1,285 s each on 16 vCPUs (AMD EPYC).", "a search of a guest's sites and forms on the learned potential PET-MAD (108 atoms): 32 s on 16 vCPUs (AMD EPYC).", "r²SCAN runs of the wide cell without a guest, in the DFT code, 2 runs (108 atoms): 121 to 742 s each on 16 vCPUs (AMD EPYC, AMD EPYC 9755).", "r²SCAN relaxation and single point of a guest at one site, in the DFT code, 5 runs (108 atoms): 1,284 to 6,095 s each on 16 vCPUs (AMD EPYC, Intel Xeon, Intel Xeon 6975P-C, Intel Xeon Platinum 8488C).", "PBEsol search for the perfect crystal's volume, in the DFT code (1 atoms): 5 s on 8 vCPUs (AMD EPYC).", "PBEsol single points on r²SCAN's structures, in the DFT code, 4 runs (108 atoms): 711 to 1,198 s each on 16 vCPUs (AMD EPYC).", "RPBE search for the perfect crystal's volume, in the DFT code (1 atoms): 5 s on 8 vCPUs (AMD EPYC).", "RPBE single points on r²SCAN's structures, in the DFT code, 4 runs (108 atoms): 752 to 1,035 s each on 16 vCPUs (AMD EPYC 9755, Intel Xeon, Intel Xeon 6975P-C)."]}